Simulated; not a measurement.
{"formula": "Fr2SnSeS2", "space_group": "C2/m", "property": "Bader charges", "method": {"name": "r²SCAN+rVV10, with Bader's analysis of the density", "program": "our DFT code", "known_error": "In our tests on over 100 crystals, our DFT code's and VASP's mean charges of an element differed by 0.01 e in the median, and by about 0.3 e at most, in perchlorates, where our DFT code's match a calculation with all the electrons."}, "notes": ["Sites are numbered by element in the order of the structure's list, and are given only where an element's atoms differ by 0.05 e or more.", "A Bader charge is not an oxidation state: in a salt it's usually smaller, and in an alloy it also counts how the atoms share the space.", "Our own script averages the atoms' charges, and gives any maximum of the density on a bond between two like atoms of a non-metal or metalloid to those atoms.", "The values leave out spin–orbit coupling.", "The remaining notes are on the crystal's structure and ground state.", "Nearly all the compounds of Fr from which the hull is built are copies of like elements' compounds, so a missing competing phase is likelier than usual.", "The gap in r²SCAN+rVV10 is typically 20 to 30% too narrow, by our tests."], "values": {"mean_charges_e": {"Fr": 0.82, "Sn": 1.46, "Se": -0.98, "S": -1.06}, "charges_of_unlike_sites_e": {"S1": -1.02, "S2": -1.1}, "mean_basin_volumes_Å3": {"Fr": 44.7, "Sn": 19.8, "Se": 44.8, "S": 37.4}}, "structure": {"cell": {"a": 14.422, "b": 7.433, "c": 10.44, "beta": 124.84}, "sites": [["Fr", "4i", 0.0762, 0, 0.3577], ["Fr", "4i", 0.2914, 0, 0.169], ["Sn", "4i", 0.382, 0, 0.8133], ["Se", "4i", 0.393, 0, 0.5862], ["S", "4g", 0, 0.2562, 0], ["S", "4i", 0.204, 0, 0.7706]], "relaxed_in": "r²SCAN+rVV10", "starting_structure": "a guess, made by putting other elements into another crystal's structure, with its cell estimated from like compounds, by learned potentials and a fit to DFT's volumes"}, "ground_state": {"method": "r²SCAN+rVV10", "program": "our DFT code", "energy_above_hull_meV_per_atom": 0, "magnetic_order": "none"}, "run_times": {"this_property": ["Our DFT code, r²SCAN+rVV10 single point with Bader charges (12 atoms, 96 k-points): 37 s on 16 vCPUs (Intel Xeon)."]}}